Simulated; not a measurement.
{"formula": "VWP4", "space_group": "Cm", "property": "Bader charges", "method": {"name": "r²SCAN, with Bader's analysis of the density", "program": "our DFT code", "known_error": "In our tests on over 100 crystals, our DFT code's and VASP's mean charges of an element differed by 0.01 e in the median, and by about 0.3 e at most, in perchlorates, where our DFT code's match a calculation with all the electrons."}, "notes": ["Sites are numbered by element in the order of the structure's list, and are given only where an element's atoms differ by 0.05 e or more.", "A Bader charge is not an oxidation state: in a salt it's usually smaller, and in an alloy it also counts how the atoms share the space.", "Our own script averages the atoms' charges, and gives any maximum of the density on a bond between two like atoms of a non-metal or metalloid to those atoms.", "Electrons between the atoms, as in an electride, count as an atom's unless the density has a maximum there.", "The values leave out spin–orbit coupling."], "caution": "The crystal's structure or ground state is in some doubt; see the notes after the results.", "structure": {"cell": {"a": 8.482, "b": 3.166, "c": 7.292, "beta": 119.2}, "sites": [["V", "2a", 0, 0, 0], ["W", "2a", 0.3172, 0, 0.4045], ["P", "2a", 0.0211, 0, 0.6812], ["P", "2a", 0.302, 0, 0.7369], ["P", "2a", 0.5572, 0, 0.2954], ["P", "2a", 0.7567, 0, 0.101]], "relaxed_in": "r²SCAN", "starting_structure": "a guess, made by putting other elements into another crystal's structure, and relaxing or resizing it with learned potentials"}, "values": {"mean_charges_e": {"V": 1.23, "W": 1.06, "P": -0.57}, "charges_of_unlike_sites_e": {"P1": -0.43, "P2": -0.45, "P3": -0.69, "P4": -0.72}, "mean_basin_volumes_Å3": {"V": 8.8, "W": 13.0, "P": 15.9}}, "ground_state": {"method": "r²SCAN", "program": "our DFT code", "energy_above_hull_meV_per_atom": 10, "magnetic_order": "ferromagnetic"}, "notes_on_the_results": {"notes": ["The remaining notes are on the crystal's structure and ground state.", "DFT often gives a metal weak moments that the real one lacks, so this one's may not be real."]}, "run_times": {"this_property": ["Our DFT code, r²SCAN single point with Bader charges (6 atoms, 1,280 k-points, spin-polarised): 43 s on 16 vCPUs (AMD EPYC)."]}}